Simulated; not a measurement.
{"property": "nucleation of a metal on a surface: a small cluster, flat against heaped", "metal": "Mo", "atoms": 4, "substrate": "bare hexagonal La₂O₃(0001)", "series": ["Mo clusters on bare hexagonal La₂O₃(0001), by the number of atoms", "Clusters of 4 atoms on bare hexagonal La₂O₃(0001), by the metal", "Clusters of 4 Mo atoms, by the substrate"], "slab": "The slab was cut from the bulk crystal, with 2 layers of five planes, of which the lowest is held. Its back is bare and relaxed. Its cell has 90 atoms.", "method": "Plane-wave PAW DFT, with a dipole correction, a 2×2 k-mesh and 0.03 eV of Gaussian smearing, from which the energies are extrapolated to none. r²SCAN+rVV10 (cutoff 570 eV) chose the structures. PBEsol (510 eV) and rev-vdW-DF2 (510 eV) relaxed those again wherever they give a value, with no wider search. All are on r²SCAN+rVV10's lattice. HSE06+D3(BJ) (510 eV) gives single points on r²SCAN+rVV10's structures. In the DFT code each final energy had a search for lower electronic states with collinear spins, which doesn't try every magnetic order. There is no spin–orbit, zero-point or thermal term, and no vibrations were calculated. The free atom is in each method's lowest state, which needn't be the real atom's.", "search": "The learned potentials PET-MAD-S v1.6.0 and PET-OMat-S v1.0.0 (with D3) and a third one relaxed 450 random, grown and altered starts, and any that split or came within 4.3 Å of its periodic image was dropped. r²SCAN+rVV10 at 450 eV on a 1×1 k-mesh shifted off Γ began to relax 19 of their low structures, and went on with 9, of which 6 had the full settings. A potential also chose some of the relaxations' steps, but every structure here ends on DFT's own forces (at most 0.06 eV/Å, or 0.08 in the other relaxed methods).", "definitions": "A cluster is heaped if an atom sits on top of others, or stands over 1.2 Å above one and clearly further from the slab, so an upright one counts. Any other is called flat, and can be tilted, puckered or even three-dimensional. Either may be a saddle. One under which a bond of the slab has parted counts apart, as reacted. Reactions, alloying and defects weren't searched for. But for their difference, the energies are of the lower of flat and heaped, and a positive binding is a gain.", "known_errors": "This method missed our own marks against measurements. In r²SCAN+rVV10, dimers' binding on metals had a median error of 47% (0.09 eV; always guessing the measured median gives 34%), too strong in 6 of 14, with the right sign in 10 of 11 changes over 0.1 eV. Lone atoms' binding, nearly all on metals, had a median error of 26% (0.53 eV; always guessing the measured median gives 15%), too strong in 21 of 26, with the right sign in 48 of 62 changes over 0.1 eV. Whether the flat cluster of six is the lower gave the observed wetting in 50 of 59 pairs, and wrongly said 'wets' in 9 and 'does not wet' in 0, while guessing that metals alone are wetted gets 50. No nitride, silica or passivated face was among these. A search of twice the effort from another seed, on 25 random pairs of this sort, ended over 0.1 eV lower for 8 of 129 structures and as much higher for 1 (by at most 1.2 eV, or 11% of that one's binding against free atoms). It found 6 forms that the first hadn't, and missed 3. With a denser mesh (and a metal one layer thicker) or a wider sheet, the binding per atom of 12 clusters of four against free atoms moved by at most 0.09 eV (2%). Heaped less flat moved by at most 0.11 eV (10% of its mean size), but for one case whose new search missed the lowest heap, by 2.0 eV.", "doubts": ["Some of these results are doubtful; see the notes after them."], "note": "Its flat form's atoms differ in height by 1.0 Å, so that form isn't a level layer.", "energies_eV": {"binding per atom, against lone adatoms": {"r²SCAN+rVV10": 2.39, "PBEsol": 3.2, "rev-vdW-DF2": 2.92, "HSE06+D3(BJ)": 2.05}, "binding of the last atom, against a lone adatom": {"r²SCAN+rVV10": 3.14, "PBEsol": 4.14, "rev-vdW-DF2": 3.86}, "energy per atom over the bulk metal": {"r²SCAN+rVV10": 2.79, "PBEsol": 2.77, "rev-vdW-DF2": 2.66}, "binding per atom, against free atoms": {"r²SCAN+rVV10": 3.2, "PBEsol": 4.35, "rev-vdW-DF2": 4.1, "HSE06+D3(BJ)": 3.14}, "binding against two clusters, of 2 and 2 atoms": {"r²SCAN+rVV10": 3.0, "PBEsol": 2.93, "rev-vdW-DF2": 2.85, "HSE06+D3(BJ)": 2.82}}, "agreement_on_the_sign": {"binding per atom, against lone adatoms": "all 4 methods agree"}, "structures_in_r²SCAN+rVV10": {"surface_cell_ang": [[11.79, 0.0], [-5.89, 10.21]], "flat": {"shape": "planar", "raised_atoms": 0, "distances_between_neighbours_ang": [2.25, 2.25, 2.3, 2.3, 2.8], "each_atom's_nearest_in_the_slab_ang": ["O 2.02", "La 3.23", "O 2.04", "O 2.04"], "heights_over_the_clean_slab's_highest_atom_but_H_ang": [1.82, 2.85, 2.07, 2.07], "largest_move_of_a_slab_atom_but_H_ang": 0.41, "bader_charge_e": 0.33, "atoms'_Hirshfeld_moments_muB": [0.0, 0.0, 0.0, 0.0], "moment_of_the_cell_muB": 0.0, "highest_filled_and_lowest_empty_level_on_the_mesh_from_the_vacuum_eV": [-3.6, -2.89], "binding_within_the_cluster_lifted_off_and_frozen_eV": 7.43, "binding_of_that_frozen_cluster_to_the_slab_eV": 5.36, "distance_to_its_periodic_image_ang": 8.3, "atoms_from_its_middle_ang": ["Mo 1.19 -0.69 -0.38", "Mo -1.06 0.61 0.65", "Mo 0.82 1.57 -0.13", "Mo -0.95 -1.49 -0.13"], "nearest_slab_atoms_ang": ["O 2.44 -1.41 -1.80", "O -1.67 -1.54 -2.04", "O 0.50 2.22 -2.04", "La 0.43 -2.56 -2.88", "La 2.44 0.91 -2.87", "La -1.46 0.85 -2.55"]}, "heaped": {"shape": "three-dimensional", "raised_atoms": 1, "distances_between_neighbours_ang": [2.27, 2.27, 2.34, 2.71, 2.72, 3.11], "each_atom's_nearest_in_the_slab_ang": ["O 2.10", "O 2.07", "O 2.10", "O 4.77"], "heights_over_the_clean_slab's_highest_atom_but_H_ang": [2.04, 2.03, 2.04, 4.49], "largest_move_of_a_slab_atom_but_H_ang": 0.27, "bader_charge_e": 0.36, "atoms'_Hirshfeld_moments_muB": [0.8, -0.1, 0.8, -3.7], "moment_of_the_cell_muB": -2.0, "highest_filled_and_lowest_empty_level_on_the_mesh_from_the_vacuum_eV": [-3.4, -2.53], "binding_within_the_cluster_lifted_off_and_frozen_eV": 6.26, "binding_of_that_frozen_cluster_to_the_slab_eV": 5.63, "distance_to_its_periodic_image_ang": 9.4, "atoms_from_its_middle_ang": ["Mo 1.02 -0.76 -0.61", "Mo -1.26 -0.72 -0.62", "Mo -0.15 1.26 -0.61", "Mo 0.40 0.22 1.84"], "nearest_slab_atoms_ang": ["O -2.16 -1.24 -2.40", "O -0.13 2.33 -2.42", "O 1.95 -1.28 -2.42", "La -2.10 1.09 -3.25", "La -0.11 -2.36 -3.25", "La 1.86 1.08 -3.24"]}}, "states_in_HSE06+D3(BJ)": {"flat": {"moment_of_the_cell_muB": 0.0, "highest_filled_and_lowest_empty_level_on_the_mesh_from_the_vacuum_eV": [-3.71, -2.54]}, "heaped": {"moment_of_the_cell_muB": -2.0, "highest_filled_and_lowest_empty_level_on_the_mesh_from_the_vacuum_eV": [-3.43, -2.25]}, "clean slab": {"band_edges_from_the_vacuum_on_a_3x3_mesh_through_Gamma_eV": [-6.39, -1.05]}}, "lone_adatom": {"binding_against_the_free_atom_eV": {"r²SCAN+rVV10": 0.81, "PBEsol": 1.14, "rev-vdW-DF2": 1.18, "HSE06+D3(BJ)": 1.09}, "in_r²SCAN+rVV10": {"each_atom's_nearest_in_the_slab_ang": ["O 1.95"], "heights_over_the_clean_slab's_highest_atom_but_H_ang": [2.11], "largest_move_of_a_slab_atom_but_H_ang": 0.16, "bader_charge_e": 0.01, "atoms'_Hirshfeld_moments_muB": [3.8], "moment_of_the_cell_muB": 4.0, "highest_filled_and_lowest_empty_level_on_the_mesh_from_the_vacuum_eV": [-3.37, -2.21]}}, "free_atom's_unpaired_electrons": {"r²SCAN+rVV10": 6.0, "PBEsol": 6.0, "rev-vdW-DF2": 6.0, "HSE06+D3(BJ)": 6.0}, "bulk_metal_cohesive_energy_eV": {"r²SCAN+rVV10": 5.99, "PBEsol": 7.12, "rev-vdW-DF2": 6.76}, "clean_slab_in_r²SCAN+rVV10": {"band_edges_from_the_vacuum_on_a_3x3_mesh_through_Gamma_eV": [-5.77, -1.35]}, "other_runs": "Those of the lone adatom, the clean slab and the other references are in this pair's record of two atoms, and each smaller cluster's in its own.", "notes_on_the_results": {"doubts": ["With 4 Mo, a heaped structure that was about 0.8 eV lower on the rough settings didn't keep that form as it was relaxed further. So the heaped one that is left lies high, and the energies that would rest on it are left out.", "The program questioned the state or energy of the flat cluster in HSE06+D3(BJ) (dispersion_reference_change), the heaped cluster in PBEsol (reoriented_spins) and the heaped cluster in rev-vdW-DF2 (reoriented_spins)."]}, "run_times": ["relaxations with a learned potential, and not DFT, 5 runs (94 atoms): 1 to 13 s each on one shared H100.", "search for a cluster's structures on the learned potential PET-MAD-S v1.6.0 (94 atoms): 668 s on 8 vCPUs (AMD EPYC).", "search for a cluster's structures on the learned potential PET-OMat-S v1.0.0 (94 atoms): 498 s on 8 vCPUs (Intel Xeon).", "r²SCAN+rVV10 points of a first look at a cluster, in the DFT code, 13 runs (94 atoms): 561 to 1,529 s each on 8 vCPUs (AMD EPYC 9755, Intel Xeon).", "r²SCAN+rVV10 points of a first look at a cluster (first steps chosen on PET-OMat-S v1.0.0, corrected to them), in the DFT code, 4 runs (94 atoms): 508 to 1,624 s each on 8 vCPUs (AMD EPYC 9755, Intel Xeon).", "r²SCAN+rVV10 points of a first look at a cluster (first steps chosen on PET-MAD-S v1.6.0, corrected to them), in the DFT code, 2 runs (94 atoms): 1,713 to 1,826 s each on 8 vCPUs (AMD EPYC 9755, Intel Xeon).", "r²SCAN+rVV10 points that relax a cluster, in the DFT code, 6 runs (94 atoms): 162 to 3,149 s each on 8 vCPUs (AMD EPYC 9755, Intel Xeon).", "r²SCAN+rVV10 points that relax a cluster (first steps chosen on PET-MAD-S v1.6.0, corrected to them), in the DFT code, 2 runs (94 atoms): 555 to 2,511 s each on 8 vCPUs (Intel Xeon).", "r²SCAN+rVV10 points that relax a cluster (first steps chosen on PET-OMat-S v1.0.0, corrected to them), in the DFT code (94 atoms): 2,154 s on 8 vCPUs (AMD EPYC 9755).", "r²SCAN+rVV10 points that relax a cluster, with the search for lower states, in the DFT code, 5 runs (94 atoms): 951 to 6,153 s each on 16 vCPUs (AMD EPYC, Intel Xeon, Intel Xeon 6975P-C).", "r²SCAN+rVV10 points that relax a cluster, with the search for lower states (first steps chosen on PET-OMat-S v1.0.0, corrected to them), in the DFT code (94 atoms): 2,950 s on 16 vCPUs (AMD EPYC).", "r²SCAN+rVV10 points that relax a cluster, with the search for lower states (first steps chosen on PET-MAD-S v1.6.0, corrected to them), in the DFT code (94 atoms): 2,105 s on 16 vCPUs (Intel Xeon).", "PBEsol points that relax a cluster, with the search for lower states, in the DFT code, 2 runs (94 atoms): 644 to 835 s each on 16 vCPUs (AMD EPYC, Intel Xeon).", "rev-vdW-DF2 points that relax a cluster, with the search for lower states, in the DFT code, 2 runs (94 atoms): 981 to 1,503 s each on 16 vCPUs (Intel Xeon).", "HSE06+D3(BJ) single point of a cluster on its slab, with the search for lower states, in the DFT code, 2 runs (94 atoms): 125 to 215 s each on one H100.", "r²SCAN+rVV10 single points of a cluster lifted off its slab, with the search for lower states, in the DFT code, 2 runs (4 atoms): 461 to 658 s each on 8 vCPUs (Intel Xeon)."]}